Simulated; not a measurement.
{"material": "P-4m2 HgCdTe₂(001) [zincblende (100)] on P6₃/mmc BN(0001)", "family": "junctions of semiconductors and insulators", "design": {"substrate": "BN", "film": "HgCdTe2", "fit": 1}, "method": "One abrupt interface between two stoichiometric slabs in vacuum, at 0 K, with the film strained to the substrate. Indices are on the axes of each space group's standard setting. Each crystal was relaxed beforehand in r²SCAN+rVV10 in VASP. The learned potential PET-MAD ranked its faces and endings, and with D3 chose the arrangement, and but for magnetic metals and some other magnets set the film's thinning and inner displacements and each slab's far face, which DFT holds as they are. r²SCAN+rVV10 in our DFT code (PAW, 480 eV, dipole correction) relaxed up to 6 Å on each side of the interface, and the same atoms of each slab alone, for up to three pairs of endings. The values are those of the pair with the highest work of separation less the cost of its two cuts, which is the potential's less what the bare slabs gain in DFT. Band edges are those of the unstrained bulk crystals in HSE06, plus any spin–orbit shift from r²SCAN in VASP, lined up by the atoms' potentials in each slab's middle, and followed to the interface along any field there.", "check_against_measurements": {"summary": "The valence offsets were compared with published measurements on 103 pairs, whatever face was measured, and the conduction offsets on 40, many of them derived from measured gaps. They were 0.91 and 0.93 eV off (root mean square). Half of the valence offsets were within 0.38 eV, but 19 missed by over 1 eV, and the worst by 3.9 eV. Sorted afterwards, those with a face that is said to be made neutral by a partly filled plane, or with a warning of a field, did no better than predicting no change, and those with a gap of over 6 eV were about 1.2 eV off. The work and the dipole are unchecked. About a fifth of the library was added after this comparison: most of its magnets, ordered alloys and semimetals, every crystal of over 24 atoms, and those with Pr, Nd or a noble gas.", "properties": {"valence offset": {"bar": "missed, with a mean error in a change of 0.92 eV, against a bar of 0.35 and 1.76 for predicting no change", "least_change_taken_as_resolved": "0.95 eV"}, "conduction offset": {"bar": "missed, with a mean error in a change of 0.70 eV, against a bar of 0.35 and 1.42 for predicting no change", "least_change_taken_as_resolved": "0.95 eV"}}}, "warnings": ["Spin–orbit coupling may close or invert HgCdTe₂'s gap, which these edges don't allow for, so they may be out by a few tenths of an eV.", "Under this face, HgCdTe₂'s ordered cell has planes with unlike shares of Hg and Cd, where a random alloy's are alike. So its bare levels and the values belong to this ordering and ending, and needn't be the alloy's.", "HgCdTe₂ is a small ordered cell, which stands for a crystal whose mixed atoms are usually disordered. Its gap and band edges may differ from a random one's by a few tenths of an eV.", "Nothing tests how far the two crystals would react in time, or whether this interface could be grown. Other faces, endings or oxygen contents can give very different values."], "caution": "Some of these results are doubtful; see the notes after them.", "substrate": {"formula": "BN", "space_group": "P6_3/mmc", "lattice_lengths_A": [2.502, 2.502, 6.471], "face": "(0001)", "cells_in_the_ending": 1, "outer_planes_before_relaxing": "BN, BN at 3.2 Å", "on_the_relaxed_bare_face": "each element's outermost atom lies at a depth of 0.0 Å for B and 0.0 Å for N", "hse06_gap_eV": 5.52, "r2scan_rvv10_gap_without_spin_orbit_coupling_eV": 4.72, "spin_orbit_coupling_included": false, "bare_ionisation_energy_eV": 6.58, "bare_electron_affinity_eV": 1.07}, "film": {"formula": "HgCdTe2", "space_group": "P-4m2", "lattice_lengths_A": [4.609, 4.609, 6.555], "face": "(001)", "cells_in_the_ending": 2, "outer_planes_before_relaxing": "Hg, Te₂ at 1.6 Å", "on_the_relaxed_bare_face": "each element's outermost atom lies at a depth of 0.0 Å for Hg, 0.1 Å for Te and 1.9 Å for Cd", "note": "The lattice lengths are the unstrained crystal's, and the bare levels the strained film's.", "hse06_gap_eV": 0.43, "r2scan_rvv10_gap_without_spin_orbit_coupling_eV": 0.29, "spin_orbit_coupling_included": true, "bare_ionisation_energy_eV": 5.0, "bare_electron_affinity_eV": 4.57}, "fit": "4 cells of HgCdTe₂(001) on 15 of BN(0001), with [010] along [7-5-20], in 81.3 Å² and 244 atoms; the film is strained by −0.3% and −4.0% in the plane and +3.1% along its normal", "values": {"valence_offset_eV": 1.89, "conduction_offset_eV": -3.19, "work_of_separation_J_per_m2": 0.28, "shortest_distance_across_A": 3.51, "interface_dipole_eV": 0.31, "alignment": "straddling (type I), with the lower conduction edge in HgCdTe₂ and the higher valence edge in HgCdTe₂"}, "standard_errors": {}, "definitions": {"valence_offset_eV": "The film's valence edge less the substrate's.", "conduction_offset_eV": "The film's conduction edge less the substrate's.", "work_of_separation_J_per_m2": "The energy to part the interface into two relaxed slabs, with the film still strained.", "shortest_distance_across_A": "The shortest distance between an atom of the substrate and one of the film.", "interface_dipole_eV": "How far joining raises the film's levels against the substrate's, from where a common vacuum level puts them."}, "search": ["the learned potential PET-MAD, with D3's dispersion, relaxed 32 placings, and has a work of separation of 0.26 J/m² for this one", "BN ends, before relaxing and in one cell of its face, in BN, BN at 3.2 Å", "HgCdTe₂(001) is made neutral by a partly filled outer plane, and ends, before relaxing and in 2 cells of its face, in Hg, Te₂ at 1.6 Å", "HgCdTe₂'s indices are on its ordered cell's axes, and its (001) is the (100) face of its parent zincblende"], "other_endings": [], "bonding": "shortest distance across 3.51 Å (Hg–N, the film's atom first); contacts within 1.17 times their covalent radii and 0.7 Å of both atoms' shortest: none", "structure": {"cell_A": [[-2.502, 8.668, 0.0], [-8.758, -2.167, 0.0], [0.0, 0.0, 57.6]], "symbols": "B N B N B N B N B N B N B N B N B N B N B N B N B N B N B N B N B N B N B N B N B N B N B N B N B N B N B N B N B N B N B N B N B N B N B N B N B N B N B N B N B N B N B N B N B N B N B N B N B N B N B N B N B N B N B N B N B N B N B N B N B N B N B N B N B N B N B N B N B N B N B N B N B N B N B N B N B N B N B N B N B N B N B N B N B N B N B N B N B N B N Hg Te Te Cd Cd Te Te Hg Hg Te Te Cd Cd Te Te Hg Hg Te Te Cd Cd Te Te Hg Hg Te Te Cd Cd Te Te Hg Hg Te Te Cd Cd Te Te Hg Hg Te Te Cd Cd Te Te Hg Hg Te Te Cd Cd Te Te Hg Hg Te Te Cd Cd Te Te Hg", "substrate_atoms": 180, "positions_from_the_learned_potential_A": [[-7.49, 1.44, 6.74], [-6.24, 0.72, 6.74], [-6.27, 0.71, 10.07], [-7.52, 1.44, 10.07], [-7.51, 1.44, 13.43], [-6.26, 0.72, 13.43], [-6.26, 0.72, 16.67], [-7.51, 1.44, 16.67], [-7.5, 1.44, 20.02], [-6.25, 0.72, 20.02], [-6.25, 0.72, 23.4], [-7.5, 1.44, 23.4], [-8.74, 3.61, 6.74], [-7.49, 2.89, 6.74], [-7.52, 2.88, 10.07], [-8.77, 3.6, 10.07], [-8.76, 3.61, 13.43], [-7.51, 2.89, 13.43], [-7.51, 2.89, 16.67], [-8.76, 3.61, 16.67], [-8.75, 3.61, 20.03], [-7.5, 2.89, 20.02], [-7.5, 2.89, 23.38], [-8.75, 3.61, 23.38], [-9.99, 5.78, 6.74], [-8.74, 5.06, 6.74], [-8.77, 5.05, 10.07], [-10.02, 5.77, 10.07], [-10.01, 5.78, 13.43], [-8.76, 5.06, 13.43], [-8.76, 5.06, 16.67], [-10.01, 5.78, 16.67], [-10.0, 5.78, 20.03], [-8.75, 5.06, 20.03], [-8.75, 5.05, 23.4], [-10.0, 5.77, 23.4], [-4.99, 1.44, 6.74], [-3.74, 0.72, 6.74], [-3.76, 0.71, 10.07], [-5.01, 1.44, 10.07], [-5.0, 1.44, 13.43], [-3.75, 0.72, 13.43], [-3.75, 0.72, 16.67], [-5.0, 1.44, 16.67], [-4.99, 1.45, 20.03], [-3.74, 0.72, 20.02], [-3.74, 0.72, 23.4], [-5.0, 1.44, 23.39], [-6.24, 3.61, 6.74], [-4.99, 2.89, 6.74], [-5.01, 2.88, 10.07], [-6.27, 3.6, 10.07], [-6.26, 3.61, 13.43], [-5.0, 2.89, 13.43], [-5.0, 2.89, 16.67], [-6.26, 3.61, 16.67], [-6.25, 3.61, 20.03], [-4.99, 2.89, 20.02], [-4.99, 2.89, 23.39], [-6.24, 3.61, 23.36], [-7.49, 5.78, 6.74], [-6.24, 5.06, 6.74], [-6.27, 5.05, 10.07], [-7.52, 5.77, 10.07], [-7.51, 5.78, 13.43], [-6.26, 5.06, 13.43], [-6.26, 5.06, 16.67], [-7.51, 5.78, 16.67], [-7.5, 5.78, 20.03], [-6.24, 5.06, 20.03], [-6.25, 5.05, 23.39], [-7.5, 5.78, 23.41], [-6.24, -0.72, 6.74], [-7.49, 7.22, 6.74], [-7.52, 7.21, 10.07], [-6.27, -0.73, 10.07], [-6.26, -0.72, 13.43], [-7.51, 7.22, 13.43], [-7.51, 7.22, 16.67], [-6.26, -0.72, 16.67], [-6.24, -0.72, 20.02], [-7.49, 7.22, 20.03], [-7.5, 7.22, 23.39], [-6.25, -0.72, 23.39], [-2.49, 1.44, 6.74], [-1.23, 0.72, 6.74], [-1.26, 0.71, 10.07], [-2.51, 1.44, 10.07], [-2.5, 1.44, 13.43], [-1.25, 0.72, 13.43], [-1.25, 0.72, 16.67], [-2.5, 1.44, 16.67], [-2.49, 1.45, 20.03], [-1.24, 0.72, 20.03], [-1.25, 0.72, 23.38], [-2.5, 1.44, 23.4], [-3.74, 3.61, 6.74], [-2.49, 2.89, 6.74], [-2.51, 2.88, 10.07], [-3.76, 3.6, 10.07], [-3.75, 3.61, 13.43], [-2.5, 2.89, 13.43], [-2.5, 2.89, 16.67], [-3.75, 3.61, 16.67], [-3.74, 3.61, 20.03], [-2.49, 2.89, 20.03], [-2.49, 2.89, 23.39], [-3.74, 3.61, 23.4], [-4.99, 5.78, 6.74], [-3.74, 5.06, 6.74], [-3.76, 5.05, 10.07], [-5.01, 5.77, 10.07], [-5.0, 5.78, 13.43], [-3.75, 5.06, 13.43], [-3.75, 5.06, 16.67], [-5.0, 5.78, 16.67], [-4.99, 5.78, 20.02], [-3.74, 5.06, 20.03], [-3.74, 5.05, 23.39], [-5.0, 5.77, 23.4], [-3.74, -0.72, 6.74], [-4.99, 7.22, 6.74], [-5.01, 7.21, 10.07], [-3.76, -0.73, 10.07], [-3.75, -0.72, 13.43], [-5.0, 7.22, 13.43], [-5.0, 7.22, 16.67], [-3.75, -0.72, 16.67], [-3.74, -0.72, 20.03], [-4.99, 7.22, 20.03], [-5.0, 7.22, 23.39], [-3.75, -0.73, 23.39], [-8.74, -0.72, 6.74], [-7.49, -1.44, 6.74], [-7.52, -1.45, 10.07], [-8.77, -0.73, 10.07], [-8.76, -0.72, 13.43], [-7.51, -1.44, 13.43], [-7.51, -1.44, 16.67], [-8.76, -0.72, 16.67], [-8.75, -0.72, 20.03], [-7.5, -1.45, 20.02], [-7.5, -1.45, 23.39], [-8.75, -0.72, 23.37], [-1.23, 3.61, 6.74], [-8.74, 0.72, 6.74], [-8.77, 0.71, 10.07], [-1.26, 3.6, 10.07], [-1.25, 3.61, 13.43], [-8.76, 0.72, 13.43], [-8.76, 0.72, 16.67], [-1.25, 3.61, 16.67], [-1.24, 3.61, 20.03], [-8.75, 0.72, 20.02], [-8.75, 0.72, 23.38], [-1.24, 3.61, 23.38], [-2.49, 5.78, 6.74], [-9.99, 2.89, 6.74], [-10.02, 2.88, 10.07], [-2.51, 5.77, 10.07], [-2.5, 5.78, 13.43], [-10.01, 2.89, 13.43], [-10.01, 2.89, 16.67], [-2.5, 5.78, 16.67], [-2.49, 5.78, 20.03], [-10.0, 2.89, 20.03], [-10.0, 2.89, 23.38], [-2.49, 5.77, 23.37], [-3.74, 7.95, 6.74], [-2.49, 7.22, 6.74], [-2.51, 7.21, 10.07], [-3.76, 7.94, 10.07], [-3.75, 7.95, 13.43], [-2.5, 7.22, 13.43], [-2.5, 7.22, 16.67], [-3.75, 7.95, 16.67], [-3.74, 7.95, 20.03], [-2.49, 7.23, 20.02], [-2.5, 7.22, 23.39], [-3.75, 7.94, 23.38], [-5.32, 1.72, 50.86], [-7.87, 1.08, 50.73], [-2.77, 2.38, 50.73], [-2.5, 0.11, 49.0], [-6.88, -0.98, 48.98], [-0.32, 0.63, 47.31], [-1.56, 4.99, 47.3], [-5.32, 1.73, 45.61], [-0.94, 2.81, 45.61], [-7.5, 1.19, 43.91], [-3.13, 2.27, 43.91], [-2.5, 0.1, 42.23], [-6.88, -0.98, 42.23], [-0.31, 0.64, 40.55], [-1.56, 4.98, 40.55], [-5.32, 1.73, 38.85], [-0.94, 2.81, 38.85], [-7.5, 1.19, 37.16], [-3.13, 2.27, 37.16], [-2.5, 0.1, 35.47], [-6.88, -0.98, 35.47], [-0.31, 0.64, 33.79], [-1.56, 4.98, 33.79], [-5.32, 1.73, 32.09], [-0.94, 2.81, 32.09], [-7.51, 1.16, 30.39], [-3.11, 2.28, 30.39], [-2.52, 0.09, 28.72], [-6.89, -1.0, 28.69], [-0.25, 0.26, 26.98], [-1.62, 5.33, 26.98], [-0.94, 2.8, 26.8], [-2.19, 7.14, 50.86], [-4.74, 6.49, 50.73], [-8.4, 5.63, 50.73], [-8.13, 3.36, 49.0], [-3.75, 4.44, 48.98], [-5.95, 3.88, 47.31], [-4.69, -0.42, 47.3], [-2.19, 7.15, 45.61], [-6.57, 6.06, 45.61], [-4.38, 6.6, 43.91], [-8.76, 5.52, 43.91], [-8.13, 3.35, 42.23], [-3.75, 4.44, 42.23], [-5.94, 3.89, 40.55], [-4.69, -0.44, 40.55], [-2.19, 7.15, 38.85], [-6.57, 6.06, 38.85], [-4.38, 6.6, 37.16], [-8.76, 5.52, 37.16], [-8.13, 3.35, 35.47], [-3.75, 4.44, 35.47], [-5.94, 3.89, 33.79], [-4.69, -0.44, 33.79], [-2.19, 7.15, 32.09], [-6.57, 6.06, 32.09], [-4.39, 6.59, 30.39], [-8.74, 5.52, 30.39], [-8.1, 3.34, 28.72], [-3.74, 4.44, 28.69], [-5.84, 3.53, 26.96], [-4.8, -0.08, 26.97], [-6.59, 6.06, 26.82]], "relaxed_positions_A": [[-7.49, 1.44, 6.74], [-6.24, 0.72, 6.74], [-6.27, 0.71, 10.07], [-7.52, 1.44, 10.07], [-7.51, 1.44, 13.43], [-6.26, 0.72, 13.43], [-6.26, 0.72, 16.67], [-7.51, 1.44, 16.67], [-7.5, 1.44, 20.01], [-6.25, 0.72, 20.01], [-6.24, 0.72, 23.34], [-7.49, 1.44, 23.34], [-8.74, 3.61, 6.74], [-7.49, 2.89, 6.74], [-7.52, 2.88, 10.07], [-8.77, 3.6, 10.07], [-8.76, 3.61, 13.43], [-7.51, 2.89, 13.43], [-7.51, 2.89, 16.67], [-8.76, 3.61, 16.67], [-8.75, 3.61, 20.01], [-7.5, 2.89, 20.01], [-7.49, 2.89, 23.32], [-8.74, 3.61, 23.33], [-9.99, 5.78, 6.74], [-8.74, 5.06, 6.74], [-8.77, 5.05, 10.07], [-10.02, 5.77, 10.07], [-10.01, 5.78, 13.43], [-8.76, 5.06, 13.43], [-8.76, 5.06, 16.67], [-10.01, 5.78, 16.67], [-10.0, 5.78, 20.01], [-8.75, 5.06, 20.01], [-8.75, 5.05, 23.34], [-10.0, 5.77, 23.33], [-4.99, 1.44, 6.74], [-3.74, 0.72, 6.74], [-3.76, 0.71, 10.07], [-5.01, 1.44, 10.07], [-5.0, 1.44, 13.43], [-3.75, 0.72, 13.43], [-3.75, 0.72, 16.67], [-5.0, 1.44, 16.67], [-5.0, 1.44, 20.01], [-3.75, 0.72, 20.01], [-3.74, 0.72, 23.34], [-4.99, 1.44, 23.33], [-6.24, 3.61, 6.74], [-4.99, 2.89, 6.74], [-5.01, 2.88, 10.07], [-6.27, 3.6, 10.07], [-6.26, 3.61, 13.43], [-5.0, 2.89, 13.43], [-5.0, 2.89, 16.67], [-6.26, 3.61, 16.67], [-6.25, 3.61, 20.01], [-5.0, 2.89, 20.01], [-4.99, 2.88, 23.32], [-6.24, 3.61, 23.3], [-7.49, 5.78, 6.74], [-6.24, 5.06, 6.74], [-6.27, 5.05, 10.07], [-7.52, 5.77, 10.07], [-7.51, 5.78, 13.43], [-6.26, 5.06, 13.43], [-6.26, 5.06, 16.67], [-7.51, 5.78, 16.67], [-7.5, 5.78, 20.01], [-6.25, 5.06, 20.01], [-6.24, 5.05, 23.33], [-7.5, 5.77, 23.36], [-6.24, -0.72, 6.74], [-7.49, 7.22, 6.74], [-7.52, 7.21, 10.07], [-6.27, -0.73, 10.07], [-6.26, -0.72, 13.43], [-7.51, 7.22, 13.43], [-7.51, 7.22, 16.67], [-6.26, -0.72, 16.67], [-6.25, -0.72, 20.01], [-7.5, 7.22, 20.01], [-7.5, 7.22, 23.34], [-6.24, -0.73, 23.34], [-2.49, 1.44, 6.74], [-1.23, 0.72, 6.74], [-1.26, 0.71, 10.07], [-2.51, 1.44, 10.07], [-2.5, 1.44, 13.43], [-1.25, 0.72, 13.43], [-1.25, 0.72, 16.67], [-2.5, 1.44, 16.67], [-2.5, 1.44, 20.01], [-1.24, 0.72, 20.01], [-1.24, 0.72, 23.33], [-2.49, 1.44, 23.35], [-3.74, 3.61, 6.74], [-2.49, 2.89, 6.74], [-2.51, 2.88, 10.07], [-3.76, 3.6, 10.07], [-3.75, 3.61, 13.43], [-2.5, 2.89, 13.43], [-2.5, 2.89, 16.67], [-3.75, 3.61, 16.67], [-3.75, 3.61, 20.01], [-2.5, 2.89, 20.01], [-2.49, 2.88, 23.34], [-3.74, 3.61, 23.34], [-4.99, 5.78, 6.74], [-3.74, 5.06, 6.74], [-3.76, 5.05, 10.07], [-5.01, 5.77, 10.07], [-5.0, 5.78, 13.43], [-3.75, 5.06, 13.43], [-3.75, 5.06, 16.67], [-5.0, 5.78, 16.67], [-5.0, 5.78, 20.0], [-3.75, 5.06, 20.01], [-3.74, 5.05, 23.33], [-4.99, 5.77, 23.34], [-3.74, -0.72, 6.74], [-4.99, 7.22, 6.74], [-5.01, 7.21, 10.07], [-3.76, -0.73, 10.07], [-3.75, -0.72, 13.43], [-5.0, 7.22, 13.43], [-5.0, 7.22, 16.67], [-3.75, -0.72, 16.67], [-3.75, -0.72, 20.01], [-5.0, 7.22, 20.01], [-4.99, 7.22, 23.33], [-3.74, -0.73, 23.32], [-8.74, -0.72, 6.74], [-7.49, -1.44, 6.74], [-7.52, -1.45, 10.07], [-8.77, -0.73, 10.07], [-8.76, -0.72, 13.43], [-7.51, -1.44, 13.43], [-7.51, -1.44, 16.67], [-8.76, -0.72, 16.67], [-8.75, -0.72, 20.01], [-7.5, -1.45, 20.01], [-7.49, -1.45, 23.33], [-8.74, -0.73, 23.31], [-1.23, 3.61, 6.74], [-8.74, 0.72, 6.74], [-8.77, 0.71, 10.07], [-1.26, 3.6, 10.07], [-1.25, 3.61, 13.43], [-8.76, 0.72, 13.43], [-8.76, 0.72, 16.67], [-1.25, 3.61, 16.67], [-1.25, 3.61, 20.01], [-8.75, 0.72, 20.01], [-8.74, 0.72, 23.33], [-1.24, 3.61, 23.34], [-2.49, 5.78, 6.74], [-9.99, 2.89, 6.74], [-10.02, 2.88, 10.07], [-2.51, 5.77, 10.07], [-2.5, 5.78, 13.43], [-10.01, 2.89, 13.43], [-10.01, 2.89, 16.67], [-2.5, 5.78, 16.67], [-2.5, 5.78, 20.01], [-10.0, 2.89, 20.01], [-10.0, 2.89, 23.33], [-2.49, 5.77, 23.31], [-3.74, 7.95, 6.74], [-2.49, 7.22, 6.74], [-2.51, 7.21, 10.07], [-3.76, 7.94, 10.07], [-3.75, 7.95, 13.43], [-2.5, 7.22, 13.43], [-2.5, 7.22, 16.67], [-3.75, 7.95, 16.67], [-3.75, 7.95, 20.01], [-2.5, 7.22, 20.01], [-2.49, 7.22, 23.32], [-3.74, 7.94, 23.32], [-5.32, 1.71, 50.82], [-7.87, 1.06, 50.69], [-2.77, 2.37, 50.7], [-2.5, 0.09, 48.97], [-6.88, -0.99, 48.94], [-0.31, 0.62, 47.27], [-1.56, 4.98, 47.27], [-5.31, 1.72, 45.58], [-0.93, 2.8, 45.58], [-7.5, 1.17, 43.88], [-3.12, 2.26, 43.88], [-2.5, 0.09, 42.2], [-6.88, -0.99, 42.2], [-0.31, 0.63, 40.51], [-1.56, 4.97, 40.51], [-5.31, 1.72, 38.82], [-0.93, 2.8, 38.82], [-7.5, 1.17, 37.12], [-3.12, 2.26, 37.12], [-2.5, 0.09, 35.44], [-6.88, -0.99, 35.44], [-0.31, 0.63, 33.76], [-1.56, 4.97, 33.76], [-5.31, 1.72, 32.06], [-0.93, 2.8, 32.06], [-7.52, 1.16, 30.37], [-3.11, 2.26, 30.37], [-2.51, 0.08, 28.69], [-6.87, -1.0, 28.67], [-0.22, 0.25, 26.96], [-1.65, 5.36, 26.97], [-0.94, 2.81, 26.76], [-2.19, 7.13, 50.82], [-4.74, 6.48, 50.69], [-8.4, 5.62, 50.7], [-8.13, 3.34, 48.97], [-3.75, 4.43, 48.94], [-5.94, 3.87, 47.27], [-4.69, -0.44, 47.27], [-2.19, 7.13, 45.58], [-6.56, 6.05, 45.58], [-4.38, 6.59, 43.88], [-8.75, 5.51, 43.88], [-8.13, 3.34, 42.2], [-3.75, 4.42, 42.2], [-5.94, 3.88, 40.51], [-4.69, -0.45, 40.51], [-2.19, 7.13, 38.82], [-6.56, 6.05, 38.82], [-4.38, 6.59, 37.12], [-8.75, 5.51, 37.12], [-8.13, 3.34, 35.44], [-3.75, 4.42, 35.44], [-5.94, 3.88, 33.76], [-4.69, -0.45, 33.76], [-2.19, 7.13, 32.06], [-6.56, 6.05, 32.06], [-4.39, 6.58, 30.37], [-8.73, 5.52, 30.38], [-8.12, 3.34, 28.7], [-3.75, 4.42, 28.68], [-5.84, 3.48, 26.97], [-4.78, -0.09, 26.94], [-6.57, 6.03, 26.73]], "largest_force_eV_per_A": 0.049}, "notes_on_the_results": {"warnings": ["HgCdTe₂'s bare levels, and so the dipole, are those of its partly filled plane, and may be far from a real surface's. So may the line-up, where the crystals hardly bond.", "The joined cell has rearranged, moving an atom of Hg in HgCdTe₂ by 1.5 Å, and another search could end elsewhere.", "Alone, the slab of HgCdTe₂ has rearranged, moving an atom of Hg by 1.5 Å, much as in the joined cell. Its bare levels are that slab's, and the work is measured against it."]}, "run_times": ["structure search with the learned potential PET-MAD and D3 (244 atoms): 1,242 s on 16 vCPUs (AMD EPYC).", "r²SCAN+rVV10 potentials and edges of a bulk crystal in our DFT code, 2 runs (4 atoms): 3 to 4 s each on 16 vCPUs (AMD EPYC).", "HSE06 band edges of a bulk crystal in our DFT code, 2 runs (4 atoms): 4 to 8 s each on 16 vCPUs (AMD EPYC).", "r²SCAN+rVV10 relaxation of a slab in our DFT code, 3 runs (64 to 244 atoms): 81 to 1,188 s each on 16 vCPUs (Intel Xeon).", "r²SCAN+rVV10 single point of a slab in our DFT code (244 atoms): 530 s on 60 vCPUs (Intel Xeon).", "r²SCAN+rVV10 single point of a slab in our DFT code, 2 runs (64 to 180 atoms): 148 to 370 s each on 16 vCPUs (Intel Xeon)."]}